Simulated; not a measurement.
{"formula": "La4As3Se", "space_group": "P2/c", "property": "orbital make-up of the electronic states", "method": {"name": "r²SCAN+rVV10, with Löwdin's projections of the states", "program": "our DFT code", "known_error": "In our tests on 61 crystals, our DFT code and VASP agreed within 0.05 eV on a centre and 1 point on a share nine times in ten, but another choice of orbitals often changes a share by 10 to 60% of itself, and typically moves a centre by 0.1 eV, or by 0.3 for an early metal's d and 0.7 for a metal's p."}, "notes": ["Our DFT code projects the states on free atoms' orbitals, made orthogonal by Löwdin's method, and our own script averages over energy, so counts and shares are approximate.", "A shell's centre is the mean energy of the middle 80% of its filled states, over all its element's atoms, and its marks are the means around their 10% and 90% points. Its count includes its share of the bonds, so a formally empty shell has one too.", "Energies are from the Fermi level, and states are counted down to −12 eV, or −17 for La 5d, As 4s, As 4p and Se 4p. A shell may have gaps between its marks, so its centre is a mean and needn't be a level. Weight in a distant band can pull a mark far out, and the centre too.", "Densities of states are of both spins, and are converged to about 5%, except beside narrow peaks and in dips. Those at the Fermi level are averaged over about 0.1 eV, so beside a steep edge they take in its tail.", "The rest of the states lies in shells that aren't named, such as most elements' outer s, or in no orbital, as between the atoms. Most metals' empty p shells aren't projected on, so their neighbours' counts and shares take in part of that weight.", "The d shell of La is wide enough to take in part of the neighbours' states, so its weight in the filled states and at the Fermi level can be too high.", "The f shell of La is empty in the free atom, so its count is mixed in from other states, and its weight in the filled states and at the Fermi level depends much on the projection.", "These states are calculated without spin–orbit coupling, which would split Se 4p."], "values": {"filled_shells": {"La 5d": {"electrons_per_atom": 1.9, "centre_eV": null, "lower_mark_eV": null, "upper_mark_eV": -1.0}, "La 4f": {"electrons_per_atom": 0.2, "centre_eV": -2.17, "lower_mark_eV": -5.0, "upper_mark_eV": -0.8}, "As 4s": {"electrons_per_atom": 1.5, "centre_eV": -10.36, "lower_mark_eV": -10.6, "upper_mark_eV": -10.1}, "As 4p": {"electrons_per_atom": 3.8, "centre_eV": -2.39, "lower_mark_eV": -3.3, "upper_mark_eV": -1.7}, "Se 4p": {"electrons_per_atom": 4.5, "centre_eV": -4.04, "lower_mark_eV": -4.5, "upper_mark_eV": -2.8}}, "states_at_the_fermi_level_per_eV_per_atom": 0.27, "mean_states_per_eV_per_atom_in_ranges_from_the_fermi_level": {"−1.5 to 0 eV": 0.11, "−0.3 to 0 eV": 0.22, "0 to 0.3 eV": 0.33, "0 to 1.5 eV": 0.64}, "shares_at_the_fermi_level_percent": {"La 5d": 75, "La 4f": 11, "As 4p": 9, "Se 4p": 2, "the rest": 3}, "states_at_the_fermi_level_per_eV_per_atom_of_its_element": {"La 5d": 0.41, "La 4f": 0.058, "As 4s": 0.001, "As 4p": 0.064, "Se 4p": 0.042}}, "structure": {"cell": {"a": 7.529, "b": 8.702, "c": 7.536, "beta": 109.46}, "sites": [["La", "4g", 0.2438, 0.1286, 0.0007], ["La", "4g", 0.248, 0.3784, 0.497], ["As", "2e", 0, 0.1237, 0.25], ["As", "2e", 0, 0.6264, 0.25], ["As", "2f", 0.5, 0.3735, 0.25], ["Se", "2f", 0.5, 0.8761, 0.25]], "relaxed_in": "r²SCAN+rVV10", "starting_structure": "a guess, made by putting other elements into another crystal's structure, and relaxing or resizing it with learned potentials"}, "ground_state": {"method": "r²SCAN+rVV10", "program": "our DFT code", "energy_above_hull_meV_per_atom": 0, "magnetic_order": "none"}, "notes_on_the_results": {"notes": ["Part of La 5d lies far down, among the s bands, which pull its lower mark down to −8.4 eV, and can pull its centre too, which comes out at −2.99 eV, so neither is given as a value.", "Within 1.5 eV of the Fermi level the density of states, per eV and atom and averaged over about 0.1 eV, is highest (1.22) at the upper end of that range. Unaveraged, it is under 0.002, as in a gap or a very light band, from about −1.23 to −0.93 eV."]}, "run_times": {"this_property": ["Our DFT code, r²SCAN+rVV10 single point with density of states (16 atoms, 100 k-points, 800-point k-mesh for the density of states): 5.1 min on 16 vCPUs (Intel Xeon)."]}}